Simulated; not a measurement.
{"material": "Pm-3m HoRh(111) on R-3m B₆O(0001)", "family": "metals on semiconductors and insulators", "design": {"substrate": "B6O", "film": "HoRh", "fit": 1}, "method": "One abrupt interface between two stoichiometric slabs in vacuum, at 0 K, with the film strained to the substrate. Indices are on the axes of each space group's standard setting. Each crystal was relaxed beforehand in r²SCAN+rVV10 in VASP. The learned potential PET-MAD ranked its faces and endings, and with D3 chose the arrangement, and but for magnetic metals and some other magnets set the film's thinning and inner displacements and each slab's far face, which DFT holds as they are. r²SCAN+rVV10 in our DFT code (PAW, 480 eV, dipole correction) relaxed up to 6 Å on each side of the interface, and the same atoms of each slab alone, for up to three pairs of endings. The values are those of the pair with the highest work of separation less the cost of its two cuts, which is the potential's less what the bare slabs gain in DFT. Band edges are those of the unstrained bulk crystals in HSE06, plus any spin–orbit shift from r²SCAN in VASP, lined up by the atoms' potentials in each slab's middle, and followed to the interface along any field there.", "check_against_measurements": {"summary": "The barriers were compared with published measurements on 249 pairs, whatever face was measured and with a pair's two barriers related by its measured gap, and were 0.45 eV off for electrons and 0.53 for holes (root mean square), with the largest misses on wide gaps. Their differences between two substrates under one metal beat predicting none, though for electrons only narrowly without the gaps of over 5 eV, but those between two metals on one substrate didn't: they were 0.44 eV off against 0.38, though 70% of those measured at 0.2 eV or more had the right sign. The works were compared with those of 62 pairs, mostly from liquid drops on ceramics or glass and then raised by 28% (the median by which the solid metals' calculated surface energies exceed their liquids' measured surface tensions), and were 0.76 J/m² too high on average, most of all on nitrides, SiC and diamond, and their differences were worse than predicting none (1.04 against 0.54 J/m²). The dipole is unchecked. Where two metals' barriers were calculated to differ by 0.65 eV or more, the measured difference was typically a third of that, so a ranking of metals is the calculation's, and may not hold in real contacts. The 25 electron barriers that were calculated at 0.6 eV or less, with 1.5 eV or more for holes, were 0.5 eV too low on average. About a fifth of the library was added after this comparison: most of its magnets, ordered alloys and semimetals, every crystal of over 24 atoms, and those with Pr, Nd or a noble gas. Eleven electron barriers with those metals, seven of them Cr's, were then 0.77 eV off, or 0.43 without Cr on BN, which was 2.2 eV too low. Three more were stopped unfinished.", "properties": {"electron barrier": {"bar": "missed, with an error in a change of substrate of 0.63 eV, against a bar of 0.40 and 1.31 for predicting no change", "least_change_taken_as_resolved": "0.65 eV"}, "hole barrier": {"bar": "missed, with an error in a change of substrate of 0.80 eV, against a bar of 0.40 and 1.71 for predicting no change", "least_change_taken_as_resolved": "0.8 eV"}}, "failed": {"a barrier's change between two metals on one substrate": "an error of 0.44 eV, against a bar of 0.40 and 0.38 for predicting no change", "work of separation": "an error in a change of 1.04 J/m², against a bar of 0.45 and 0.54 for predicting no change"}}, "known_limit": "Against measurements of liquid metals on crystals with a gap, this method's works of separation did worse than predicting no change. They are those of ideal, clean faces, and can be many times the measured ones, above all on diamond, SiC and nitrides. Where our DFT code holds a lanthanide's 4f shell in the core, it uses pslibrary's PAW files with an added f projector. That projector was set by agreement with VASP, so a repeat in VASP isn't wholly independent.", "warnings": ["The 4f electrons of Ho are held in the core, as for a trivalent atom, by pslibrary's PAW files with an added f projector that was set by agreement with VASP.", "Nothing tests how far the two crystals would react in time, or whether this interface could be grown. Other faces, endings or oxygen contents can give very different values."], "caution": "Some of these results are doubtful; see the notes after them.", "substrate": {"formula": "B6O", "space_group": "R-3m", "lattice_lengths_A": [5.373, 5.373, 12.259], "face": "(0001)", "cells_in_the_ending": 1, "outer_planes_before_relaxing": "B₃, B₃O at 1.0 Å, B₃O at 1.8 Å, B₃ at 2.8 Å", "on_the_relaxed_bare_face": "each element's outermost atom lies at a depth of 0.0 Å for B and 0.8 Å for O", "hse06_gap_eV": 2.8, "r2scan_rvv10_gap_without_spin_orbit_coupling_eV": 2.11, "spin_orbit_coupling_included": false, "bare_ionisation_energy_eV": 7.45, "bare_electron_affinity_eV": 4.65}, "film": {"formula": "HoRh", "space_group": "Pm-3m", "lattice_lengths_A": [3.374, 3.374, 3.374], "face": "(111)", "cells_in_the_ending": 1, "outer_planes_before_relaxing": "Rh, Ho at 1.0 Å, Rh at 1.9 Å, Ho at 2.9 Å", "on_the_relaxed_bare_face": "each element's outermost atom lies at a depth of 0.0 Å for Rh and 0.4 Å for Ho", "note": "The lattice lengths are the unstrained crystal's, and the bare levels the strained film's.", "bare_work_function_eV": 3.96}, "fit": "4 cells of HoRh(111) on 3 of B₆O(0001), with [1-10] along [1-100], in 75.0 Å² and 216 atoms; the film is strained by −2.5% and −2.5% in the plane and +3.0% along its normal", "values": {"electron_barrier_eV": 0.32, "hole_barrier_eV": 2.49, "work_of_separation_J_per_m2": 3.95, "shortest_distance_across_A": 2.17, "interface_dipole_eV": -1.0}, "standard_errors": {"electron_barrier_eV": 0.2, "hole_barrier_eV": 0.2, "interface_dipole_eV": 0.2}, "definitions": {"electron_barrier_eV": "The substrate's conduction edge less the Fermi level.", "hole_barrier_eV": "The Fermi level less the substrate's valence edge.", "work_of_separation_J_per_m2": "The energy to part the interface into two relaxed slabs, with the film still strained.", "shortest_distance_across_A": "The shortest distance between an atom of the substrate and one of the film.", "interface_dipole_eV": "How far joining raises the film's levels against the substrate's, from where a common vacuum level puts them.", "standard_errors": "Rough allowances for tied endings, a field in a slab, charge in r²SCAN's bands or a semimetal's gap on the k-mesh. They aren't statistical, and leave out the method's own error."}, "search": ["the learned potential PET-MAD, with D3's dispersion, relaxed 32 placings of 2 pairs of endings, and has a work of separation of 4.17 J/m² for this one", "B₆O ends, before relaxing and in one cell of its face, in B₃, B₃O at 1.0 Å, B₃O at 1.8 Å, B₃ at 2.8 Å", "HoRh ends, before relaxing and in one cell of its face, in Rh, Ho at 1.0 Å, Rh at 1.9 Å, Ho at 2.9 Å", "the potential has no spin, and was given Y in place of Ho"], "other_endings": [], "bonding": "shortest distance across 2.17 Å (Rh–B, the film's atom first); contacts within 1.17 times their covalent radii and 0.7 Å of both atoms' shortest: Rh–B 16.0 per nm² at 2.17–2.33 Å, Ho–O 4.0 per nm² at 2.38–2.39 Å, Ho–B 22.7 per nm² at 2.71–3.01 Å", "structure": {"cell_A": [[0.0, 9.306, 0.0], [-8.059, -4.653, 0.0], [0.0, 0.0, 40.96]], "symbols": "B B B O B B B B B B O B B B B B B O B B B B B B O B B B B B B O B B B B B B O B B B B B B O B B B B B B O B B B B B B O B B B B B B O B B B B B B O B B B B B B O B B B B B B O B B B B B B O B B B B B B O B B B B B B O B B B B B B O B B B B B B O B B B B B B O B B B B B B O B B B B B B O B B B B B B O B B B B B B O B B B B B B O B B B Ho Rh Ho Rh Ho Rh Ho Rh Ho Rh Ho Rh Ho Rh Ho Rh Ho Rh Ho Rh Ho Rh Ho Rh Ho Rh Ho Rh Ho Rh Ho Rh Ho Rh Ho Rh Ho Rh Ho Rh Ho Rh Ho Rh Ho Rh Ho Rh", "substrate_atoms": 168, "positions_from_the_learned_potential_A": [[-2.69, 2.49, 6.74], [-3.5, 1.08, 6.74], [-1.87, 1.08, 6.74], [-5.37, 3.1, 7.49], [-5.37, 4.55, 7.7], [-6.63, 2.38, 7.7], [-4.11, 2.38, 7.7], [-2.69, 3.2, 8.36], [-4.12, 0.73, 8.36], [-1.25, 0.73, 8.36], [-5.37, 0.0, 8.65], [-2.69, 0.53, 9.39], [-1.8, 2.06, 9.39], [-3.57, 2.06, 9.39], [-5.37, 4.13, 10.7], [-6.26, 2.59, 10.7], [-4.48, 2.59, 10.7], [-5.37, 0.0, 11.53], [-5.37, 1.47, 11.76], [-3.96, 3.92, 11.76], [-6.78, 3.92, 11.76], [-2.69, 0.08, 12.4], [-1.41, 2.29, 12.4], [-3.96, 2.29, 12.4], [-2.69, 1.55, 12.63], [-5.37, 2.07, 13.46], [-4.48, 3.62, 13.46], [-6.26, 3.62, 13.46], [-5.37, 1.03, 14.78], [-3.58, 4.14, 14.78], [-7.17, 4.14, 14.78], [-2.69, 1.55, 15.62], [-2.69, 3.02, 15.84], [-3.96, 0.82, 15.84], [-1.41, 0.82, 15.84], [-5.37, 1.63, 16.49], [-4.1, 3.84, 16.49], [-6.65, 3.84, 16.49], [-5.37, 3.1, 16.72], [-2.69, 3.63, 17.55], [-4.48, 0.51, 17.54], [-0.89, 0.51, 17.54], [-2.69, 2.58, 18.85], [-3.57, 1.04, 18.85], [-1.8, 1.04, 18.85], [-5.38, 3.09, 19.63], [-5.38, 4.55, 19.88], [-6.64, 2.36, 19.91], [-4.1, 2.36, 19.9], [-2.7, 3.15, 20.54], [-4.07, 0.74, 20.55], [-1.29, 0.76, 20.54], [-5.37, -0.0, 20.75], [-2.67, 0.47, 21.67], [-1.76, 2.11, 21.67], [-3.64, 2.08, 21.67], [-5.37, -2.16, 6.74], [-6.19, -3.57, 6.74], [-4.56, 5.73, 6.74], [-8.06, -1.55, 7.49], [-8.06, -0.1, 7.7], [-1.26, 2.38, 7.7], [-6.8, -2.28, 7.7], [-5.37, -1.45, 8.36], [-6.8, -3.92, 8.36], [-3.94, 5.38, 8.36], [-8.06, -4.65, 8.65], [-5.37, 5.19, 9.39], [-4.49, -2.59, 9.39], [-6.25, -2.59, 9.39], [-8.06, -0.52, 10.7], [-0.89, 2.59, 10.7], [-7.17, -2.06, 10.7], [-8.06, 4.65, 11.53], [-8.06, -3.18, 11.76], [-6.65, -0.74, 11.76], [-1.41, 3.92, 11.76], [-5.37, 4.73, 12.4], [-4.1, 6.94, 12.4], [-6.65, -2.37, 12.4], [-5.37, -3.1, 12.63], [-8.06, -2.58, 13.46], [-7.17, -1.04, 13.46], [-0.89, 3.62, 13.46], [-8.06, -3.63, 14.78], [-6.26, -0.51, 14.78], [-1.8, 4.14, 14.78], [-5.37, -3.1, 15.62], [-5.37, -1.63, 15.84], [-6.65, -3.84, 15.84], [-4.1, 5.47, 15.84], [-8.06, -3.02, 16.49], [-6.78, -0.82, 16.49], [-1.27, 3.84, 16.49], [-8.06, -1.55, 16.72], [-5.37, -1.02, 17.54], [-7.17, -4.14, 17.54], [-3.58, 5.17, 17.54], [-5.37, -2.08, 18.84], [-6.26, -3.61, 18.84], [-4.49, 5.69, 18.84], [-0.01, 3.11, 19.63], [-0.01, 4.57, 19.91], [-1.28, 2.37, 19.9], [-6.81, -2.27, 19.88], [-5.37, -1.48, 20.52], [-6.78, -3.91, 20.52], [-3.97, 5.39, 20.52], [-0.0, 0.01, 20.75], [-5.37, 5.15, 21.6], [-4.47, -2.57, 21.6], [-6.29, -2.58, 21.6], [-8.06, 2.49, 6.74], [-0.82, 5.73, 6.74], [-7.25, 1.08, 6.74], [-2.69, -1.55, 7.49], [-2.69, -0.1, 7.7], [-3.94, -2.27, 7.7], [-1.43, 7.03, 7.7], [-0.0, 7.86, 8.36], [-1.43, 5.38, 8.36], [-6.63, 0.73, 8.36], [-2.69, 4.65, 8.65], [-8.06, 0.53, 9.39], [-7.18, 2.06, 9.39], [-0.88, 6.71, 9.39], [-2.69, -0.52, 10.7], [-3.58, -2.06, 10.7], [-1.8, 7.24, 10.7], [-2.69, 4.65, 11.53], [-2.69, 6.12, 11.76], [-1.27, -0.74, 11.76], [-4.1, -0.74, 11.76], [-8.06, 0.08, 12.4], [-6.78, 2.29, 12.4], [-1.27, 6.94, 12.4], [-8.06, 1.55, 12.63], [-2.69, 6.73, 13.46], [-1.8, -1.04, 13.46], [-3.58, -1.04, 13.46], [-2.69, 5.68, 14.78], [-0.89, -0.51, 14.78], [-4.48, -0.51, 14.78], [-8.06, 1.55, 15.62], [-8.06, 3.02, 15.84], [-1.27, 5.47, 15.84], [-6.78, 0.82, 15.84], [-2.69, 6.28, 16.49], [-1.41, 8.49, 16.49], [-3.96, -0.82, 16.49], [-2.69, -1.55, 16.72], [-8.06, 3.63, 17.55], [-1.8, 5.17, 17.55], [-6.26, 0.51, 17.55], [-8.05, 2.58, 18.87], [-0.89, 5.7, 18.87], [-7.18, 1.03, 18.87], [-2.68, 7.76, 19.63], [-2.68, -0.08, 19.9], [-3.94, 7.03, 19.88], [-1.41, 7.03, 19.92], [-8.04, 3.15, 20.57], [-1.4, 5.42, 20.57], [-6.68, 0.74, 20.57], [-2.69, 4.65, 20.75], [-0.05, 5.09, 21.72], [-7.07, 2.07, 21.72], [-0.94, 6.8, 21.72], [-0.0, 6.21, 34.22], [-6.72, 3.88, 33.1], [-5.37, 1.56, 32.17], [-8.06, 1.56, 31.2], [-6.72, 3.88, 30.13], [-5.37, 1.56, 29.13], [-8.06, 1.56, 28.17], [-6.79, 3.91, 27.22], [-5.74, 1.78, 25.75], [-8.05, 1.55, 23.69], [-7.7, 4.53, 23.09], [-5.31, 2.73, 23.04], [-0.0, 1.56, 34.22], [-6.72, -0.77, 33.1], [-5.37, -3.1, 32.17], [-8.06, -3.1, 31.2], [-6.72, -0.77, 30.13], [-5.37, -3.1, 29.13], [-0.08, 1.55, 28.05], [-6.66, -0.72, 27.23], [-5.37, -3.1, 26.16], [-8.04, -3.2, 25.28], [-5.65, -0.25, 23.1], [-5.37, 6.2, 23.5], [-4.03, 3.88, 34.22], [-2.69, 6.21, 33.1], [-1.34, 3.88, 32.17], [-4.03, 3.88, 31.2], [-2.69, 6.21, 30.13], [-1.34, 3.88, 29.13], [-3.98, 3.81, 28.05], [-2.67, 6.13, 27.23], [-0.96, 4.08, 25.75], [-3.96, 3.95, 25.27], [-2.76, 5.03, 23.1], [-0.35, 3.23, 23.04], [-4.03, -0.77, 34.22], [-2.69, 1.56, 33.1], [-1.34, -0.77, 32.17], [-4.03, -0.77, 31.2], [-2.69, 1.56, 30.13], [-1.34, -0.77, 29.13], [-3.99, -0.69, 28.05], [-2.69, 1.56, 26.98], [-1.35, 8.1, 25.76], [-4.12, -0.74, 25.27], [-2.68, 1.56, 24.14], [-2.39, -1.3, 23.05]], "relaxed_positions_A": [[-2.69, 2.49, 6.74], [-3.5, 1.08, 6.74], [-1.87, 1.08, 6.74], [-5.37, 3.1, 7.49], [-5.37, 4.55, 7.7], [-6.63, 2.38, 7.7], [-4.11, 2.38, 7.7], [-2.69, 3.2, 8.36], [-4.12, 0.73, 8.36], [-1.25, 0.73, 8.36], [-5.37, 0.0, 8.65], [-2.69, 0.53, 9.39], [-1.8, 2.06, 9.39], [-3.57, 2.06, 9.39], [-5.37, 4.13, 10.7], [-6.26, 2.59, 10.7], [-4.48, 2.59, 10.7], [-5.37, 0.0, 11.53], [-5.37, 1.47, 11.76], [-3.96, 3.92, 11.76], [-6.78, 3.92, 11.76], [-2.69, 0.08, 12.4], [-1.41, 2.29, 12.4], [-3.96, 2.29, 12.4], [-2.69, 1.55, 12.63], [-5.37, 2.07, 13.46], [-4.48, 3.62, 13.46], [-6.26, 3.62, 13.46], [-5.37, 1.03, 14.78], [-3.58, 4.14, 14.78], [-7.17, 4.14, 14.78], [-2.69, 1.55, 15.62], [-2.69, 3.02, 15.84], [-3.96, 0.82, 15.84], [-1.41, 0.82, 15.84], [-5.37, 1.63, 16.49], [-4.1, 3.84, 16.49], [-6.65, 3.84, 16.49], [-5.37, 3.1, 16.72], [-2.69, 3.63, 17.55], [-4.48, 0.51, 17.55], [-0.89, 0.51, 17.55], [-2.69, 2.58, 18.88], [-3.57, 1.03, 18.88], [-1.79, 1.04, 18.87], [-5.37, 3.09, 19.65], [-5.37, 4.55, 19.92], [-6.64, 2.36, 19.95], [-4.1, 2.36, 19.94], [-2.7, 3.15, 20.58], [-4.07, 0.74, 20.58], [-1.29, 0.76, 20.58], [-5.37, -0.01, 20.79], [-2.66, 0.45, 21.67], [-1.75, 2.12, 21.67], [-3.65, 2.08, 21.67], [-5.37, -2.16, 6.74], [-6.19, -3.57, 6.74], [-4.56, 5.73, 6.74], [-8.06, -1.55, 7.49], [-8.06, -0.1, 7.7], [-1.26, 2.38, 7.7], [-6.8, -2.28, 7.7], [-5.37, -1.45, 8.36], [-6.8, -3.92, 8.36], [-3.94, 5.38, 8.36], [-8.06, -4.65, 8.65], [-5.37, 5.19, 9.39], [-4.49, -2.59, 9.39], [-6.25, -2.59, 9.39], [-8.06, -0.52, 10.7], [-0.89, 2.59, 10.7], [-7.17, -2.06, 10.7], [-8.06, 4.65, 11.53], [-8.06, -3.18, 11.76], [-6.65, -0.74, 11.76], [-1.41, 3.92, 11.76], [-5.37, 4.73, 12.4], [-4.1, 6.94, 12.4], [-6.65, -2.37, 12.4], [-5.37, -3.1, 12.63], [-8.06, -2.58, 13.46], [-7.17, -1.04, 13.46], [-0.89, 3.62, 13.46], [-8.06, -3.63, 14.78], [-6.26, -0.51, 14.78], [-1.8, 4.14, 14.78], [-5.37, -3.1, 15.62], [-5.37, -1.63, 15.84], [-6.65, -3.84, 15.84], [-4.1, 5.47, 15.84], [-8.06, -3.02, 16.49], [-6.78, -0.82, 16.49], [-1.27, 3.84, 16.49], [-8.06, -1.55, 16.72], [-5.37, -1.03, 17.54], [-7.17, -4.14, 17.54], [-3.58, 5.17, 17.54], [-5.37, -2.07, 18.86], [-6.26, -3.61, 18.86], [-4.48, 5.69, 18.86], [-0.01, 3.11, 19.65], [-0.01, 4.57, 19.95], [-1.28, 2.37, 19.93], [-6.8, -2.28, 19.92], [-5.37, -1.49, 20.54], [-6.77, -3.9, 20.54], [-3.98, 5.4, 20.54], [0.01, 0.01, 20.78], [-5.37, 5.15, 21.62], [-4.46, -2.57, 21.61], [-6.28, -2.58, 21.62], [-8.06, 2.49, 6.74], [-0.82, 5.73, 6.74], [-7.25, 1.08, 6.74], [-2.69, -1.55, 7.49], [-2.69, -0.1, 7.7], [-3.94, -2.27, 7.7], [-1.43, 7.03, 7.7], [-0.0, 7.86, 8.36], [-1.43, 5.38, 8.36], [-6.63, 0.73, 8.36], [-2.69, 4.65, 8.65], [-8.06, 0.53, 9.39], [-7.18, 2.06, 9.39], [-0.88, 6.71, 9.39], [-2.69, -0.52, 10.7], [-3.58, -2.06, 10.7], [-1.8, 7.24, 10.7], [-2.69, 4.65, 11.53], [-2.69, 6.12, 11.76], [-1.27, -0.74, 11.76], [-4.1, -0.74, 11.76], [-8.06, 0.08, 12.4], [-6.78, 2.29, 12.4], [-1.27, 6.94, 12.4], [-8.06, 1.55, 12.63], [-2.69, 6.73, 13.46], [-1.8, -1.04, 13.46], [-3.58, -1.04, 13.46], [-2.69, 5.68, 14.78], [-0.89, -0.51, 14.78], [-4.48, -0.51, 14.78], [-8.06, 1.55, 15.62], [-8.06, 3.02, 15.84], [-1.27, 5.47, 15.84], [-6.78, 0.82, 15.84], [-2.69, 6.28, 16.49], [-1.41, 8.49, 16.49], [-3.96, -0.82, 16.49], [-2.69, -1.55, 16.72], [-8.06, 3.62, 17.55], [-1.8, 5.17, 17.55], [-6.26, 0.51, 17.55], [-8.05, 2.58, 18.89], [-0.89, 5.7, 18.88], [-7.17, 1.03, 18.89], [-2.68, 7.76, 19.65], [-2.68, -0.08, 19.93], [-3.94, 7.03, 19.92], [-1.41, 7.03, 19.95], [-8.05, 3.15, 20.59], [-1.39, 5.42, 20.59], [-6.68, 0.74, 20.59], [-2.69, 4.65, 20.78], [-0.05, 5.09, 21.72], [-7.07, 2.07, 21.72], [-0.94, 6.81, 21.72], [-0.01, 6.2, 34.08], [-6.73, 3.88, 32.95], [-5.39, 1.55, 32.03], [-8.07, 1.55, 31.06], [-6.73, 3.88, 29.99], [-5.39, 1.55, 28.99], [-8.07, 1.55, 28.05], [-6.81, 3.91, 27.14], [-5.73, 1.79, 25.71], [-8.05, 1.56, 23.75], [-7.66, 4.47, 23.13], [-5.27, 2.78, 23.02], [-0.01, 1.55, 34.08], [-6.73, -0.78, 32.95], [-5.39, -3.1, 32.03], [-8.07, -3.1, 31.06], [-6.73, -0.78, 29.99], [-5.39, -3.1, 28.99], [-0.1, 1.55, 27.96], [-6.66, -0.71, 27.13], [-5.39, -3.1, 26.12], [-8.07, -3.23, 25.23], [-5.74, -0.24, 23.14], [-5.34, 6.21, 23.52], [-4.04, 3.88, 34.08], [-2.7, 6.2, 32.95], [-1.36, 3.88, 32.03], [-4.04, 3.88, 31.06], [-2.7, 6.2, 29.99], [-1.36, 3.88, 28.99], [-4.0, 3.8, 27.96], [-2.67, 6.12, 27.13], [-0.99, 4.06, 25.71], [-3.91, 3.95, 25.22], [-2.7, 5.06, 23.12], [-0.33, 3.17, 23.02], [-4.04, -0.78, 34.08], [-2.7, 1.55, 32.95], [-1.36, -0.78, 32.03], [-4.04, -0.78, 31.06], [-2.7, 1.55, 29.99], [-1.36, -0.78, 28.99], [-4.0, -0.71, 27.97], [-2.7, 1.55, 26.97], [-1.37, 8.11, 25.7], [-4.15, -0.71, 25.23], [-2.69, 1.54, 24.15], [-2.48, -1.31, 23.01]], "largest_force_eV_per_A": 0.03}, "notes_on_the_results": {"warnings": ["Alone, the slab of B₆O has states deep in its gap, as a face that isn't fully reconstructed does. Its bare levels, the dipole and the work may therefore be far from a real surface's, and so may the line-up where the crystals hardly bond.", "The Fermi level has reached r²SCAN's own conduction band, whose carriers hold it back, so the barriers are less sure. The edges are read just behind the relaxed atoms.", "The joined cell has rearranged, moving an atom of Ho in HoRh by 1.4 Å, and another search could end elsewhere."]}, "run_times": ["structure search with the learned potential PET-MAD and D3 (216 atoms): 1,223 s on 16 vCPUs (AMD EPYC).", "r²SCAN+rVV10 potentials and edges of a bulk crystal in our DFT code (14 atoms): 4 s on 16 vCPUs (AMD EPYC).", "HSE06 band edges of a bulk crystal in our DFT code (14 atoms): 8 s on 16 vCPUs (Intel Xeon).", "r²SCAN+rVV10 relaxation of a slab in our DFT code, 3 runs (48 to 216 atoms): 49 to 388 s each on 16 vCPUs (AMD EPYC, Intel Xeon).", "r²SCAN+rVV10 single point of a slab in our DFT code, 3 runs (48 to 216 atoms): 34 to 540 s each on 16 vCPUs (Intel Xeon)."]}